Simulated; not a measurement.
{"formula": "Cs4HgP2S8", "space_group": "P-1", "property": "Bader charges", "method": {"name": "r²SCAN+rVV10, with Bader's analysis of the density", "program": "our DFT code", "known_error": "In our tests on over 100 crystals, our DFT code's and VASP's mean charges of an element differed by 0.01 e in the median, and by about 0.3 e at most, in perchlorates, where our DFT code's match a calculation with all the electrons."}, "notes": ["Sites are numbered by element in the order of the structure's list, and are given only where an element's atoms differ by 0.05 e or more.", "A Bader charge is not an oxidation state: in a salt it's usually smaller, and in an alloy it also counts how the atoms share the space.", "Our own script averages the atoms' charges, and gives any maximum of the density on a bond between two like atoms of a non-metal or metalloid to those atoms.", "The values leave out spin–orbit coupling.", "The remaining notes are on the crystal's structure and ground state.", "The gap in r²SCAN+rVV10 is typically 20 to 30% too narrow, by our tests."], "values": {"mean_charges_e": {"Cs": 0.82, "Hg": 0.55, "P": 1.63, "S": -0.89}, "charges_of_unlike_sites_e": {"S1": -0.94, "S2": -0.65, "S3": -1.0, "S4": -0.96}, "mean_basin_volumes_Å3": {"Cs": 37.3, "Hg": 26.9, "P": 10.2, "S": 32.7}}, "structure": {"cell": {"a": 6.888, "b": 7.074, "c": 9.521, "alpha": 98.54, "beta": 92.18, "gamma": 92.1}, "sites": [["Cs", "2i", 0.1957, 0.2586, 0.4723], ["Cs", "2i", 0.3775, 0.6805, 0.1628], ["Hg", "1a", 0, 0, 0], ["P", "2i", 0.2939, 0.7854, 0.7427], ["S", "2i", 0.1276, 0.5791, 0.8117], ["S", "2i", 0.1471, 0.0509, 0.789], ["S", "2i", 0.3057, 0.7631, 0.5286], ["S", "2i", 0.4413, 0.1854, 0.1572]], "relaxed_in": "r²SCAN+rVV10", "starting_structure": "a guess, made by putting other elements into another crystal's structure, and relaxing or resizing it with learned potentials"}, "ground_state": {"method": "r²SCAN+rVV10", "program": "our DFT code", "energy_above_hull_meV_per_atom": 0, "magnetic_order": "none"}, "run_times": {"this_property": ["Our DFT code, r²SCAN+rVV10 single point with Bader charges (15 atoms, 96 k-points): 28 s on 16 vCPUs (Intel Xeon)."]}}